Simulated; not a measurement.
{"material": "P6₃/mmc MoS₂(0001) on P6₃/mmc AgAlO₂(10-10)", "family": "junctions of semiconductors and insulators", "design": {"substrate": "AgAlO2", "film": "MoS2", "fit": 1}, "method": "One abrupt interface between two stoichiometric slabs in vacuum, at 0 K, with the film strained to the substrate. Indices are on the axes of each space group's standard setting. Each crystal was relaxed beforehand in r²SCAN+rVV10 in VASP. The learned potential PET-MAD ranked its faces and endings, and with D3 chose the arrangement, and but for magnetic metals and some other magnets set the film's thinning and inner displacements and each slab's far face, which DFT holds as they are. r²SCAN+rVV10 in our DFT code (PAW, 480 eV, dipole correction) relaxed up to 6 Å on each side of the interface, and the same atoms of each slab alone, for up to three pairs of endings. The values are those of the pair with the highest work of separation less the cost of its two cuts, which is the potential's less what the bare slabs gain in DFT. Band edges are those of the unstrained bulk crystals in HSE06, plus any spin–orbit shift from r²SCAN in VASP, lined up by the atoms' potentials in each slab's middle, and followed to the interface along any field there.", "check_against_measurements": {"summary": "The valence offsets were compared with published measurements on 103 pairs, whatever face was measured, and the conduction offsets on 40, many of them derived from measured gaps. They were 0.91 and 0.93 eV off (root mean square). Half of the valence offsets were within 0.38 eV, but 19 missed by over 1 eV, and the worst by 3.9 eV. Sorted afterwards, those with a face that is said to be made neutral by a partly filled plane, or with a warning of a field, did no better than predicting no change, and those with a gap of over 6 eV were about 1.2 eV off. The work and the dipole are unchecked. About a fifth of the library was added after this comparison: most of its magnets, ordered alloys and semimetals, every crystal of over 24 atoms, and those with Pr, Nd or a noble gas.", "properties": {"valence offset": {"bar": "missed, with a mean error in a change of 0.92 eV, against a bar of 0.35 and 1.76 for predicting no change", "least_change_taken_as_resolved": "0.95 eV"}, "conduction offset": {"bar": "missed, with a mean error in a change of 0.70 eV, against a bar of 0.35 and 1.42 for predicting no change", "least_change_taken_as_resolved": "0.95 eV"}}}, "warnings": ["Nothing tests how far the two crystals would react in time, or whether this interface could be grown. Other faces, endings or oxygen contents can give very different values."], "substrate": {"formula": "AgAlO2", "space_group": "P6_3/mmc", "lattice_lengths_A": [2.869, 2.869, 12.224], "face": "(10-10)", "cells_in_the_ending": 1, "outer_planes_before_relaxing": "AgO₂, Al₂ at 0.8 Å, AgO₂ at 1.7 Å, AgO₂ at 2.5 Å", "on_the_relaxed_bare_face": "each element's outermost atom lies at a depth of 0.0 Å for Ag, 0.2 Å for O and 1.0 Å for Al", "hse06_gap_eV": 2.88, "r2scan_rvv10_gap_without_spin_orbit_coupling_eV": 1.92, "spin_orbit_coupling_included": true, "bare_ionisation_energy_eV": 6.54, "bare_electron_affinity_eV": 3.66}, "film": {"formula": "MoS2", "space_group": "P6_3/mmc", "lattice_lengths_A": [3.175, 3.175, 12.402], "face": "(0001)", "cells_in_the_ending": 1, "outer_planes_before_relaxing": "S, Mo at 1.6 Å", "on_the_relaxed_bare_face": "each element's outermost atom lies at a depth of 0.0 Å for S and 1.6 Å for Mo", "note": "The lattice lengths are the unstrained crystal's, and the bare levels the strained film's.", "hse06_gap_eV": 1.45, "r2scan_rvv10_gap_without_spin_orbit_coupling_eV": 1.01, "spin_orbit_coupling_included": true, "bare_ionisation_energy_eV": 5.73, "bare_electron_affinity_eV": 4.28}, "fit": "8 cells of MoS₂(0001) on 2 of AgAlO₂(10-10), with [1-100] along [1-210], in 70.1 Å² and 224 atoms; the film is strained by +4.4% and −3.7% in the plane and +0.6% along its normal", "values": {"valence_offset_eV": 0.86, "conduction_offset_eV": -0.57, "work_of_separation_J_per_m2": 0.42, "shortest_distance_across_A": 2.99, "interface_dipole_eV": 0.05, "alignment": "straddling (type I), with the lower conduction edge in MoS₂ and the higher valence edge in MoS₂"}, "standard_errors": {}, "definitions": {"valence_offset_eV": "The film's valence edge less the substrate's.", "conduction_offset_eV": "The film's conduction edge less the substrate's.", "work_of_separation_J_per_m2": "The energy to part the interface into two relaxed slabs, with the film still strained.", "shortest_distance_across_A": "The shortest distance between an atom of the substrate and one of the film.", "interface_dipole_eV": "How far joining raises the film's levels against the substrate's, from where a common vacuum level puts them."}, "search": ["the learned potential PET-MAD, with D3's dispersion, relaxed 32 placings, and has a work of separation of 0.45 J/m² for this one", "AgAlO₂ ends, before relaxing and in one cell of its face, in AgO₂, Al₂ at 0.8 Å, AgO₂ at 1.7 Å, AgO₂ at 2.5 Å", "MoS₂ ends, before relaxing and in one cell of its face, in S, Mo at 1.6 Å"], "other_endings": [], "bonding": "shortest distance across 2.99 Å (S–Ag, the film's atom first); contacts within 1.17 times their covalent radii and 0.7 Å of both atoms' shortest: none", "structure": {"cell_A": [[5.738, 0.0, 0.0], [0.0, 12.224, 0.0], [0.0, 0.0, 57.6]], "symbols": "Ag O O Al Al Ag O O Ag O O Al Al Ag O O Ag O O Al Al Ag O O Ag O O Al Al Ag O O Ag O O Al Al Ag O O Ag O O Al Al Ag O O Ag O O Al Al Ag O O Ag O O Al Al Ag O O Ag O O Al Al Ag O O Ag O O Al Al Ag O O Ag O O Al Al Ag O O Ag O O Al Al Ag O O Ag O O Al Al Ag O O Ag O O Al Al Ag O O Ag O O Al Al Ag O O Ag O O Al Al Ag O O S Mo S S Mo S S Mo S S Mo S S Mo S S Mo S S Mo S S Mo S S Mo S S Mo S S Mo S S Mo S S Mo S S Mo S S Mo S S Mo S S Mo S S Mo S S Mo S S Mo S S Mo S S Mo S S Mo S S Mo S S Mo S S Mo S S Mo S S Mo S S Mo S S Mo S S Mo S S Mo S", "substrate_atoms": 128, "positions_from_the_learned_potential_A": [[0.0, 3.05, 7.06], [5.74, 0.95, 7.24], [5.74, 5.16, 7.24], [1.43, 0.21, 8.08], [1.43, 5.9, 8.08], [2.87, 9.17, 8.78], [2.87, 11.29, 8.78], [2.87, 7.04, 8.78], [1.43, 3.05, 9.66], [1.43, 0.96, 9.76], [1.43, 5.15, 9.76], [5.74, 12.2, 10.53], [5.74, 6.13, 10.53], [1.44, 9.17, 11.32], [1.43, 11.25, 11.34], [1.43, 7.08, 11.34], [0.0, 3.06, 12.16], [0.0, 0.94, 12.19], [5.74, 5.17, 12.19], [1.43, 0.0, 13.01], [1.43, 6.11, 13.01], [2.87, 9.17, 13.83], [2.87, 11.27, 13.83], [2.87, 7.07, 13.83], [1.43, 3.06, 14.66], [1.43, 0.95, 14.66], [1.43, 5.16, 14.66], [0.0, 0.0, 15.49], [0.0, 6.11, 15.49], [1.43, 9.17, 16.32], [1.43, 11.27, 16.32], [1.43, 7.07, 16.32], [0.0, 3.06, 17.15], [0.0, 0.95, 17.15], [0.0, 5.16, 17.15], [1.43, 0.0, 17.98], [1.43, 6.11, 17.98], [2.87, 9.17, 18.8], [2.87, 11.27, 18.8], [2.87, 7.07, 18.8], [1.43, 3.06, 19.63], [1.43, 0.95, 19.63], [1.43, 5.16, 19.63], [0.0, 0.0, 20.46], [0.0, 6.11, 20.46], [1.44, 9.17, 21.31], [1.43, 11.28, 21.28], [1.43, 7.05, 21.28], [0.0, 3.06, 22.17], [5.74, 0.97, 22.13], [5.74, 5.14, 22.12], [1.43, 0.03, 22.93], [1.43, 6.09, 22.93], [2.87, 9.17, 23.82], [2.87, 11.27, 23.71], [2.87, 7.07, 23.7], [1.44, 3.06, 24.73], [1.43, 0.94, 24.69], [1.43, 5.17, 24.68], [5.74, 12.03, 25.38], [5.74, 6.31, 25.39], [1.44, 9.17, 26.39], [1.43, 11.28, 26.21], [1.43, 7.05, 26.21], [2.87, 3.05, 7.06], [2.87, 0.95, 7.24], [2.87, 5.16, 7.24], [4.3, 0.21, 8.08], [4.3, 5.9, 8.08], [0.0, 9.17, 8.78], [5.74, 11.29, 8.78], [5.74, 7.04, 8.78], [4.3, 3.05, 9.66], [4.3, 0.96, 9.76], [4.3, 5.15, 9.76], [2.87, 12.2, 10.53], [2.87, 6.13, 10.53], [4.3, 9.17, 11.32], [4.3, 11.25, 11.34], [4.3, 7.08, 11.34], [2.87, 3.06, 12.16], [2.87, 0.94, 12.19], [2.87, 5.17, 12.19], [4.3, 0.0, 13.01], [4.3, 6.11, 13.01], [5.74, 9.17, 13.83], [5.74, 11.27, 13.83], [5.74, 7.07, 13.83], [4.3, 3.06, 14.66], [4.3, 0.95, 14.66], [4.3, 5.16, 14.66], [2.87, 0.0, 15.49], [2.87, 6.11, 15.49], [4.3, 9.17, 16.32], [4.3, 11.27, 16.32], [4.3, 7.07, 16.32], [2.87, 3.06, 17.15], [2.87, 0.95, 17.15], [2.87, 5.16, 17.15], [4.3, 0.0, 17.98], [4.3, 6.11, 17.98], [5.74, 9.17, 18.8], [5.74, 11.27, 18.8], [5.74, 7.07, 18.8], [4.3, 3.06, 19.63], [4.3, 0.95, 19.63], [4.3, 5.16, 19.63], [2.87, 0.0, 20.46], [2.87, 6.11, 20.46], [4.31, 9.17, 21.31], [4.3, 11.28, 21.28], [4.3, 7.05, 21.28], [2.87, 3.06, 22.17], [2.87, 0.97, 22.12], [2.87, 5.14, 22.12], [4.3, 0.03, 22.93], [4.3, 6.09, 22.94], [0.0, 9.17, 23.82], [5.74, 11.27, 23.7], [5.74, 7.07, 23.71], [4.3, 3.06, 24.73], [4.3, 0.94, 24.68], [4.3, 5.17, 24.68], [2.87, 12.03, 25.39], [2.87, 6.31, 25.38], [4.31, 9.17, 26.39], [4.3, 11.28, 26.21], [4.3, 7.06, 26.21], [4.75, 0.72, 50.54], [5.73, 11.41, 48.99], [4.75, 0.72, 47.43], [5.74, 11.42, 44.37], [4.76, 0.72, 42.82], [5.74, 11.42, 41.27], [4.77, 0.72, 38.14], [0.0, 11.42, 36.58], [4.77, 0.72, 35.03], [0.04, 11.46, 32.02], [4.8, 0.74, 30.42], [0.04, 11.41, 28.92], [4.75, 3.77, 50.54], [5.73, 2.25, 48.99], [4.75, 3.77, 47.43], [5.74, 2.25, 44.37], [4.76, 3.78, 42.82], [5.74, 2.25, 41.27], [4.77, 3.78, 38.14], [0.0, 2.25, 36.58], [4.77, 3.78, 35.03], [0.04, 2.27, 31.95], [4.8, 3.78, 30.39], [0.03, 2.25, 28.83], [1.88, 2.25, 50.54], [2.86, 0.72, 48.99], [1.88, 2.25, 47.43], [2.87, 0.72, 44.37], [1.89, 2.25, 42.82], [2.87, 0.72, 41.27], [1.9, 2.25, 38.14], [2.87, 0.72, 36.58], [1.9, 2.25, 35.03], [2.91, 0.76, 31.98], [1.93, 2.26, 30.39], [2.9, 0.71, 28.86], [4.75, 6.83, 50.54], [5.73, 5.3, 48.99], [4.75, 6.83, 47.43], [5.74, 5.31, 44.37], [4.76, 6.83, 42.82], [5.74, 5.31, 41.27], [4.77, 6.83, 38.14], [0.0, 5.31, 36.58], [4.77, 6.83, 35.03], [0.04, 5.28, 31.97], [4.8, 6.83, 30.46], [0.03, 5.33, 28.86], [1.88, 5.3, 50.54], [2.86, 3.77, 48.99], [1.88, 5.3, 47.43], [2.87, 3.78, 44.37], [1.89, 5.31, 42.82], [2.87, 3.78, 41.27], [1.9, 5.31, 38.14], [2.87, 3.78, 36.58], [1.9, 5.31, 35.03], [2.91, 3.77, 31.95], [1.93, 5.31, 30.42], [2.9, 3.79, 28.83], [4.75, 9.88, 50.54], [5.73, 8.36, 48.99], [4.75, 9.89, 47.43], [5.74, 8.36, 44.37], [4.76, 9.89, 42.82], [5.74, 8.36, 41.27], [4.77, 9.89, 38.14], [0.0, 8.36, 36.58], [4.77, 9.89, 35.03], [0.03, 8.36, 32.03], [4.81, 9.9, 30.49], [0.04, 8.38, 28.94], [1.88, 8.36, 50.54], [2.86, 6.83, 48.99], [1.88, 8.36, 47.43], [2.87, 6.83, 44.37], [1.89, 8.36, 42.82], [2.87, 6.84, 41.27], [1.9, 8.36, 38.14], [2.87, 6.83, 36.58], [1.9, 8.36, 35.03], [2.9, 6.81, 32.02], [1.94, 8.36, 30.49], [2.91, 6.86, 28.92], [1.88, 11.41, 50.54], [2.86, 9.88, 48.99], [1.88, 11.41, 47.43], [2.87, 9.89, 44.37], [1.89, 11.42, 42.82], [2.87, 9.89, 41.27], [1.9, 11.42, 38.14], [2.87, 9.89, 36.58], [1.9, 11.42, 35.03], [2.9, 9.91, 32.03], [1.93, 11.44, 30.46], [2.91, 9.89, 28.94]], "relaxed_positions_A": [[0.0, 3.05, 7.06], [5.74, 0.95, 7.24], [5.74, 5.16, 7.24], [1.43, 0.21, 8.08], [1.43, 5.9, 8.08], [2.87, 9.17, 8.78], [2.87, 11.29, 8.78], [2.87, 7.04, 8.78], [1.43, 3.05, 9.66], [1.43, 0.96, 9.76], [1.43, 5.15, 9.76], [5.74, 12.2, 10.53], [5.74, 6.13, 10.53], [1.44, 9.17, 11.32], [1.43, 11.25, 11.34], [1.43, 7.08, 11.34], [0.0, 3.06, 12.16], [0.0, 0.94, 12.19], [5.74, 5.17, 12.19], [1.43, 0.0, 13.01], [1.43, 6.11, 13.01], [2.87, 9.17, 13.83], [2.87, 11.27, 13.83], [2.87, 7.07, 13.83], [1.43, 3.06, 14.66], [1.43, 0.95, 14.66], [1.43, 5.16, 14.66], [0.0, 0.0, 15.49], [0.0, 6.11, 15.49], [1.43, 9.17, 16.32], [1.43, 11.27, 16.32], [1.43, 7.07, 16.32], [0.0, 3.06, 17.15], [0.0, 0.95, 17.15], [0.0, 5.16, 17.15], [1.43, 0.0, 17.98], [1.43, 6.11, 17.98], [2.87, 9.17, 18.8], [2.87, 11.27, 18.8], [2.87, 7.07, 18.8], [1.43, 3.06, 19.63], [1.43, 0.95, 19.63], [1.43, 5.16, 19.63], [0.0, 0.0, 20.46], [0.0, 6.11, 20.46], [1.44, 9.17, 21.31], [1.44, 11.28, 21.29], [1.43, 7.06, 21.29], [0.0, 3.06, 22.17], [5.74, 0.97, 22.13], [5.74, 5.14, 22.13], [1.44, 0.03, 22.94], [1.44, 6.09, 22.94], [2.87, 9.17, 23.81], [2.87, 11.27, 23.71], [2.87, 7.07, 23.71], [1.44, 3.06, 24.72], [1.44, 0.95, 24.69], [1.44, 5.17, 24.69], [5.74, 12.03, 25.38], [5.74, 6.3, 25.38], [1.44, 9.17, 26.39], [1.44, 11.28, 26.21], [1.44, 7.05, 26.22], [2.87, 3.05, 7.06], [2.87, 0.95, 7.24], [2.87, 5.16, 7.24], [4.3, 0.21, 8.08], [4.3, 5.9, 8.08], [0.0, 9.17, 8.78], [5.74, 11.29, 8.78], [5.74, 7.04, 8.78], [4.3, 3.05, 9.66], [4.3, 0.96, 9.76], [4.3, 5.15, 9.76], [2.87, 12.2, 10.53], [2.87, 6.13, 10.53], [4.3, 9.17, 11.32], [4.3, 11.25, 11.34], [4.3, 7.08, 11.34], [2.87, 3.06, 12.16], [2.87, 0.94, 12.19], [2.87, 5.17, 12.19], [4.3, 0.0, 13.01], [4.3, 6.11, 13.01], [5.74, 9.17, 13.83], [5.74, 11.27, 13.83], [5.74, 7.07, 13.83], [4.3, 3.06, 14.66], [4.3, 0.95, 14.66], [4.3, 5.16, 14.66], [2.87, 0.0, 15.49], [2.87, 6.11, 15.49], [4.3, 9.17, 16.32], [4.3, 11.27, 16.32], [4.3, 7.07, 16.32], [2.87, 3.06, 17.15], [2.87, 0.95, 17.15], [2.87, 5.16, 17.15], [4.3, 0.0, 17.98], [4.3, 6.11, 17.98], [5.74, 9.17, 18.8], [5.74, 11.27, 18.8], [5.74, 7.07, 18.8], [4.3, 3.06, 19.63], [4.3, 0.95, 19.63], [4.3, 5.16, 19.63], [2.87, 0.0, 20.46], [2.87, 6.11, 20.46], [4.3, 9.17, 21.31], [4.3, 11.28, 21.29], [4.3, 7.06, 21.29], [2.87, 3.06, 22.17], [2.87, 0.97, 22.13], [2.87, 5.14, 22.13], [4.3, 0.02, 22.94], [4.31, 6.09, 22.94], [0.0, 9.17, 23.81], [5.74, 11.26, 23.71], [5.74, 7.07, 23.71], [4.3, 3.06, 24.72], [4.31, 0.94, 24.69], [4.3, 5.17, 24.69], [2.87, 12.03, 25.38], [2.87, 6.31, 25.38], [4.31, 9.17, 26.39], [4.31, 11.28, 26.22], [4.31, 7.06, 26.21], [4.73, 0.73, 50.62], [5.7, 11.42, 49.07], [4.73, 0.73, 47.51], [5.72, 11.43, 44.45], [4.74, 0.73, 42.9], [5.72, 11.43, 41.34], [4.74, 0.73, 38.22], [-0.02, 11.43, 36.66], [4.74, 0.73, 35.11], [0.03, 11.45, 32.01], [4.79, 0.73, 30.43], [0.04, 11.41, 28.92], [4.73, 3.78, 50.62], [5.7, 2.26, 49.07], [4.73, 3.78, 47.51], [5.72, 2.26, 44.45], [4.74, 3.79, 42.9], [5.72, 2.26, 41.34], [4.74, 3.79, 38.22], [-0.02, 2.26, 36.66], [4.74, 3.79, 35.11], [0.04, 2.27, 31.96], [4.79, 3.79, 30.41], [0.03, 2.25, 28.85], [1.86, 2.26, 50.62], [2.83, 0.73, 49.07], [1.86, 2.26, 47.51], [2.85, 0.73, 44.45], [1.87, 2.26, 42.9], [2.85, 0.73, 41.34], [1.87, 2.26, 38.22], [2.85, 0.73, 36.66], [1.87, 2.26, 35.11], [2.9, 0.75, 31.98], [1.92, 2.26, 30.41], [2.9, 0.71, 28.87], [4.73, 6.84, 50.62], [5.7, 5.31, 49.07], [4.73, 6.84, 47.51], [5.72, 5.32, 44.45], [4.74, 6.84, 42.9], [5.72, 5.32, 41.34], [4.74, 6.84, 38.22], [-0.02, 5.32, 36.66], [4.74, 6.84, 35.11], [0.03, 5.29, 31.98], [4.79, 6.84, 30.46], [0.03, 5.33, 28.87], [1.86, 5.31, 50.62], [2.83, 3.78, 49.07], [1.86, 5.31, 47.51], [2.85, 3.79, 44.45], [1.87, 5.32, 42.9], [2.85, 3.79, 41.34], [1.87, 5.32, 38.22], [2.85, 3.79, 36.66], [1.87, 5.32, 35.11], [2.91, 3.78, 31.96], [1.92, 5.32, 30.43], [2.9, 3.8, 28.85], [4.73, 9.89, 50.62], [5.7, 8.37, 49.07], [4.73, 9.9, 47.51], [5.72, 8.37, 44.45], [4.74, 9.9, 42.9], [5.72, 8.37, 41.34], [4.74, 9.9, 38.22], [-0.02, 8.37, 36.66], [4.74, 9.9, 35.11], [0.03, 8.36, 32.03], [4.8, 9.9, 30.48], [0.04, 8.38, 28.93], [1.86, 8.37, 50.62], [2.83, 6.84, 49.07], [1.86, 8.37, 47.51], [2.85, 6.84, 44.45], [1.87, 8.37, 42.9], [2.85, 6.84, 41.34], [1.87, 8.37, 38.22], [2.85, 6.84, 36.66], [1.87, 8.37, 35.11], [2.9, 6.82, 32.01], [1.93, 8.37, 30.48], [2.91, 6.86, 28.92], [1.86, 11.42, 50.62], [2.83, 9.89, 49.07], [1.86, 11.42, 47.51], [2.85, 9.9, 44.45], [1.87, 11.43, 42.9], [2.85, 9.9, 41.34], [1.87, 11.43, 38.22], [2.85, 9.9, 36.66], [1.87, 11.43, 35.11], [2.9, 9.91, 32.03], [1.92, 11.43, 30.46], [2.91, 9.89, 28.93]], "largest_force_eV_per_A": 0.032}, "run_times": ["structure search with the learned potential PET-MAD and D3 (224 atoms): 448 s on 16 vCPUs (AMD EPYC).", "r²SCAN+rVV10 potentials and edges of a bulk crystal in our DFT code, 2 runs (6 to 8 atoms): 3 to 5 s each on 16 vCPUs (AMD EPYC, Intel Xeon).", "HSE06 band edges of a bulk crystal in our DFT code, 2 runs (6 to 8 atoms): 6 to 8 s each on 16 vCPUs (AMD EPYC).", "r²SCAN+rVV10 relaxation of a slab in our DFT code, 3 runs (96 to 224 atoms): 78 to 441 s each on 16 vCPUs (AMD EPYC).", "r²SCAN+rVV10 single point of a slab in our DFT code, 3 runs (96 to 224 atoms): 47 to 506 s each on 16 vCPUs (AMD EPYC, Intel Xeon)."]}